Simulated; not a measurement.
{"property": "nucleation of a metal on a surface: a small cluster, flat against heaped", "metal": "Ta", "atoms": 5, "substrate": "Si(111), with one CH₃ on each top Si atom", "series": ["Ta clusters on Si(111), with one CH₃ on each top Si atom, by the number of atoms", "Clusters of 5 atoms on Si(111), with one CH₃ on each top Si atom, by the metal", "Clusters of 5 Ta atoms, by the substrate"], "slab": "The slab was cut from the bulk crystal, with 3 bilayers and an H-capped back. The lowest bilayer and its H are held. Its cell has 99 atoms. A cluster on top may be only metastable, and bindings can't be compared between metals here.", "method": "Plane-wave PAW DFT, with a dipole correction, a 2×2 k-mesh and 0.03 eV of Gaussian smearing, from which the energies are extrapolated to none. r²SCAN+rVV10 (cutoff 510 eV) chose the structures. PBEsol (510 eV) and rev-vdW-DF2 (510 eV) relaxed those again wherever they give a value, with no wider search. All are on r²SCAN+rVV10's lattice. In the DFT code each final energy had a search for lower electronic states with collinear spins, which doesn't try every magnetic order. There is no spin–orbit, zero-point or thermal term, and no vibrations were calculated. The free atom is in each method's lowest state, which needn't be the real atom's.", "search": "The learned potentials PET-MAD-S v1.6.0 and PET-OMat-S v1.0.0 (with D3) and a third one relaxed 470 random, grown and altered starts, and any that split or came within 4.3 Å of its periodic image was dropped. r²SCAN+rVV10 at 450 eV on a 1×1 k-mesh shifted off Γ began to relax 13 of their low structures, and went on with 8, of which 3 had the full settings. A potential also chose some of the relaxations' steps, but every structure here ends on DFT's own forces (at most 0.06 eV/Å, or 0.08 in the other relaxed methods).", "definitions": "A cluster is heaped if an atom sits on top of others, or stands over 1.2 Å above one and clearly further from the slab, so an upright one counts. Any other is called flat, and can be tilted, puckered or even three-dimensional. Either may be a saddle. One under which a bond of the slab has parted counts apart, as reacted. Reactions, alloying and defects weren't searched for. But for their difference, the energies are of the lower of flat and heaped, and a positive binding is a gain.", "known_errors": "This method missed our own marks against measurements. In r²SCAN+rVV10, dimers' binding on metals had a median error of 47% (0.09 eV; always guessing the measured median gives 34%), too strong in 6 of 14, with the right sign in 10 of 11 changes over 0.1 eV. Lone atoms' binding, nearly all on metals, had a median error of 26% (0.53 eV; always guessing the measured median gives 15%), too strong in 21 of 26, with the right sign in 48 of 62 changes over 0.1 eV. Whether the flat cluster of six is the lower gave the observed wetting in 50 of 59 pairs, and wrongly said 'wets' in 9 and 'does not wet' in 0, while guessing that metals alone are wetted gets 50. No nitride, silica or passivated face was among these. A search of twice the effort from another seed, on 25 random pairs of this sort, ended over 0.1 eV lower for 8 of 129 structures and as much higher for 1 (by at most 1.2 eV, or 11% of that one's binding against free atoms). It found 6 forms that the first hadn't, and missed 3. With a denser mesh (and a metal one layer thicker) or a wider sheet, the binding per atom of 12 clusters of four against free atoms moved by at most 0.09 eV (2%). Heaped less flat moved by at most 0.11 eV (10% of its mean size), but for one case whose new search missed the lowest heap, by 2.0 eV.", "doubts": ["Some of these results are doubtful; see the notes after them."], "energies_eV": {"binding per atom, against lone adatoms": {"PBEsol": 5.12, "rev-vdW-DF2": 4.71}, "binding of the last atom, against a lone adatom": {"PBEsol": 6.78, "rev-vdW-DF2": 6.11}, "energy per atom over the bulk metal": {"PBEsol": 3.5, "rev-vdW-DF2": 3.35}, "binding per atom, against free atoms": {"PBEsol": 5.43, "rev-vdW-DF2": 4.9}, "binding against two clusters, of 3 and 2 atoms": {"PBEsol": 6.38, "rev-vdW-DF2": 7.47}}, "agreement_on_the_sign": {"binding per atom, against lone adatoms": "all 3 methods agree"}, "forms_not_found": {"flat": "Of the flat structures that r²SCAN+rVV10 followed, 3 became heaped."}, "reacted_over_the_lowest_intact_in_r²SCAN+rVV10_eV": -2.56, "structures_in_r²SCAN+rVV10": {"surface_cell_ang": [[11.53, 0.0], [-5.77, 9.99]], "heaped": {"shape": "three-dimensional", "raised_atoms": 1, "distances_between_neighbours_ang": [2.49, 2.49, 2.5, 2.5, 2.56, 2.56, 2.63, 2.64, 2.88], "each_atom's_nearest_in_the_slab_ang": ["H 2.26, H 2.57, C 2.62", "H 2.81", "H 2.34, H 2.37, C 2.60", "H 2.78, H 3.14", "H 4.52"], "heights_over_the_clean_slab's_highest_atom_but_H_ang": [2.54, 3.15, 2.53, 3.05, 4.74], "largest_move_of_a_slab_atom_but_H_ang": 0.07, "bader_charge_e": 0.35, "atoms'_Hirshfeld_moments_muB": [-0.3, 0.4, 0.3, 0.3, 0.0], "moment_of_the_cell_muB": 0.9, "highest_filled_and_lowest_empty_level_on_the_mesh_from_the_vacuum_eV": [-3.41, -3.34], "binding_within_the_cluster_lifted_off_and_frozen_eV": 22.13, "binding_of_that_frozen_cluster_to_the_slab_eV": 1.21, "distance_to_its_periodic_image_ang": 8.4, "atoms_from_its_middle_ang": ["Ta -0.74 -1.24 -0.66", "Ta -1.70 0.97 -0.06", "Ta 0.71 1.25 -0.67", "Ta 1.69 -0.98 -0.15", "Ta 0.04 -0.01 1.54"], "nearest_slab_atoms_ang": ["H -0.66 -0.73 -2.86", "H -0.09 1.64 -2.84", "H 1.56 0.88 -2.86", "H -0.41 -2.52 -2.87", "C 0.95 1.73 -3.22", "C -1.05 -1.70 -3.22", "H -2.08 -1.84 -2.88", "H 1.38 2.68 -2.89", "H 1.87 -1.78 -2.81", "H -2.31 0.93 -2.80", "H 3.31 -0.75 -2.84", "C 2.89 -1.68 -3.22", "H -2.59 2.67 -2.86"]}, "reacted": {"shape": "three-dimensional", "distances_between_neighbours_ang": [2.42, 2.5, 2.54, 2.56, 2.58, 2.64, 2.92, 2.94, 3.03], "each_atom's_nearest_in_the_slab_ang": ["H 2.05, C 2.14", "H 1.99, C 2.30, C 2.52", "H 1.94", "H 1.96", "H 1.93, H 1.94, C 2.16"], "heights_over_the_clean_slab's_highest_atom_but_H_ang": [-0.07, 0.12, 2.28, 2.71, 2.15], "slab_bonds_parted": {"C–H": 2}, "largest_move_of_a_slab_atom_but_H_ang": 0.56, "bader_charge_e": 2.97, "atoms'_Hirshfeld_moments_muB": [0.0, 0.0, 0.3, 0.4, 0.0], "moment_of_the_cell_muB": 1.0, "highest_filled_and_lowest_empty_level_on_the_mesh_from_the_vacuum_eV": [-3.55, -3.17], "distance_to_its_periodic_image_ang": 8.9, "atoms_from_its_middle_ang": ["Ta -0.61 -1.39 -1.51", "Ta 0.71 0.79 -1.31", "Ta 0.43 -1.19 0.84", "Ta 0.85 1.27 1.27", "Ta -1.38 0.52 0.71"], "nearest_slab_atoms_ang": ["H -1.35 -1.18 1.60", "H -0.84 2.25 1.43", "H 2.55 0.93 -0.57", "H 0.18 -3.06 -0.62", "C -1.58 0.52 -1.45", "H 0.18 3.13 -1.00", "H -2.53 1.07 -1.40", "C 3.22 0.59 -1.47", "H -2.98 -2.04 -0.89", "C 0.97 -3.40 -1.42", "Si -1.06 -1.72 -4.09", "Si -1.10 0.53 -3.31", "Si 0.93 -2.84 -3.28", "Si 0.86 1.60 -4.10", "Si 2.83 0.47 -3.35", "C -3.18 -2.97 -1.44", "H 1.94 -3.15 -1.00", "C 0.87 3.87 -1.46", "H 3.57 -0.38 -1.13", "H -2.57 -3.76 -1.00", "H 1.87 3.70 -1.05", "Si -3.00 -2.86 -3.34", "H -1.98 3.23 -1.16", "H -4.10 -0.19 -1.09", "H 4.03 1.31 -1.37"]}}, "lone_adatom": {"binding_against_the_free_atom_eV": {"PBEsol": 0.31, "rev-vdW-DF2": 0.19}, "in_r²SCAN+rVV10": {"each_atom's_nearest_in_the_slab_ang": ["H 2.31"], "heights_over_the_clean_slab's_highest_atom_but_H_ang": [2.61], "largest_move_of_a_slab_atom_but_H_ang": 0.07, "bader_charge_e": 0.07, "atoms'_Hirshfeld_moments_muB": [2.8], "moment_of_the_cell_muB": 3.0, "highest_filled_and_lowest_empty_level_on_the_mesh_from_the_vacuum_eV": [-4.28, -3.25]}}, "free_atom's_unpaired_electrons": {"r²SCAN+rVV10": 3.0, "PBEsol": 3.0, "rev-vdW-DF2": 3.0, "HSE06+D3(BJ)": 3.0}, "bulk_metal_cohesive_energy_eV": {"r²SCAN+rVV10": 8.3, "PBEsol": 8.93, "rev-vdW-DF2": 8.26}, "clean_slab_in_r²SCAN+rVV10": {"band_edges_from_the_vacuum_on_a_3x3_mesh_through_Gamma_eV": [-3.96, -2.72]}, "other_runs": "Those of the lone adatom, the clean slab and the other references are in this pair's record of two atoms, and each smaller cluster's in its own.", "notes_on_the_results": {"doubts": ["The lowest clusters of 2 and 3 lie at another depth than this size's, by over 1.5 Å. So a binding that counts from such a one includes a change of place, and can be large and of either sign.", "With 1, 2, 3, 4 and 5 Ta a reacted structure lies lower in r²SCAN+rVV10, so the intact ones that the energies use are only metastable."]}, "run_times": ["relaxations with a learned potential, and not DFT, 4 runs (104 atoms): 1 to 29 s each on one shared H100.", "search for a cluster's structures on the learned potential PET-MAD-S v1.6.0 (104 atoms): 1,000 s on 8 vCPUs (AMD EPYC).", "search for a cluster's structures on the learned potential PET-OMat-S v1.0.0 (104 atoms): 990 s on 8 vCPUs (AMD EPYC).", "r²SCAN+rVV10 points of a first look at a cluster (first steps chosen on PET-MAD-S v1.6.0, corrected to them), in the DFT code, 5 runs (104 atoms): 222 to 482 s each on 8 vCPUs (AMD EPYC, Intel Xeon).", "r²SCAN+rVV10 points of a first look at a cluster (first steps chosen on PET-OMat-S v1.0.0, corrected to them), in the DFT code, 6 runs (104 atoms): 221 to 607 s each on 8 vCPUs (AMD EPYC, Intel Xeon).", "r²SCAN+rVV10 points of a first look at a cluster, in the DFT code, 2 runs (104 atoms): 268 to 341 s each on 8 vCPUs (AMD EPYC).", "r²SCAN+rVV10 points that relax a cluster (first steps chosen on PET-OMat-S v1.0.0, corrected to them), in the DFT code, 6 runs (104 atoms): 240 to 1,386 s each on 8 vCPUs (AMD EPYC, Intel Xeon).", "r²SCAN+rVV10 points that relax a cluster (first steps chosen on PET-MAD-S v1.6.0, corrected to them), in the DFT code (104 atoms): 1,356 s on 8 vCPUs (Intel Xeon).", "r²SCAN+rVV10 points that relax a cluster, in the DFT code (104 atoms): 231 s on 8 vCPUs (AMD EPYC).", "r²SCAN+rVV10 points that relax a cluster, with the search for lower states (first steps chosen on PET-MAD-S v1.6.0, corrected to them), in the DFT code (104 atoms): 954 s on 16 vCPUs (AMD EPYC).", "r²SCAN+rVV10 points that relax a cluster, with the search for lower states, in the DFT code (104 atoms): 1,172 s on 16 vCPUs (AMD EPYC).", "r²SCAN+rVV10 points that relax a cluster, with the search for lower states (first steps chosen on PET-OMat-S v1.0.0, corrected to them), in the DFT code (104 atoms): 627 s on 16 vCPUs (Intel Xeon).", "PBEsol points that relax a cluster, with the search for lower states, in the DFT code (104 atoms): 1,041 s on 16 vCPUs (Intel Xeon).", "rev-vdW-DF2 points that relax a cluster, with the search for lower states, in the DFT code (104 atoms): 315 s on 16 vCPUs (AMD EPYC).", "r²SCAN+rVV10 single points of a cluster lifted off its slab, with the search for lower states, in the DFT code (5 atoms): 158 s on 8 vCPUs (AMD EPYC)."]}